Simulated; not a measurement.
{"material": "Cmcm BaZnOS(010) on P-4m2 Si₃Ge(110) [diamond structure (100)]", "family": "junctions of semiconductors and insulators", "design": {"substrate": "Si3Ge", "film": "BaZnOS", "fit": 1}, "method": "One abrupt interface between two stoichiometric slabs in vacuum, at 0 K, with the film strained to the substrate. Indices are on the axes of each space group's standard setting. Each crystal was relaxed beforehand in r²SCAN+rVV10 in VASP. The learned potential PET-MAD ranked its faces and endings, and with D3 chose the arrangement, and but for magnetic metals and some other magnets set the film's thinning and inner displacements and each slab's far face, which DFT holds as they are. r²SCAN+rVV10 in our DFT code (PAW, 480 eV, dipole correction) relaxed up to 6 Å on each side of the interface, and the same atoms of each slab alone, for up to three pairs of endings. The values are those of the pair with the highest work of separation less the cost of its two cuts, which is the potential's less what the bare slabs gain in DFT. That pair's bare substrate is then looked up in a table, made once beforehand, of the slabs that this library's calculations relaxed for the same cut of that face. The lowest in the same cell and on the same k-mesh is taken, unless one on another mesh, or in a smaller cell that tiles this one, is clearly lower. Any with more paired anions is passed over. The table's slab is run as it stands, in this cell and on this k-mesh, and here it's 0.33 J/m² lower than the search's own. So the work of separation, the substrate's bare levels and the dipole are that slab's. The bare film is the search's own, and may not be its lowest. The film is then joined to that slab again, as it is wherever under 0.5 J/m² of work is left. On that build the new cell ends 0.09 J/m² below the first, so it's reported, and its positions from the learned potential are that placing's. The single points of both bare slabs are then that build's too, as are the bulk runs that line the slabs up. HSE06's edges are from an earlier build, and keep the places that they have there against the middle of r²SCAN+rVV10's gap. Band edges are those of the unstrained bulk crystals in HSE06, plus any spin–orbit shift, lined up by the atoms' potentials in each slab's middle, and followed to the interface along any field there. The spin–orbit shifts of Si₃Ge and BaZnOS are from r²SCAN in VASP.", "check_against_measurements": {"summary": "The valence offsets were compared with published measurements on 103 pairs, whatever face was measured, and the conduction offsets on 40, many of them derived from measured gaps. They were 0.91 and 0.93 eV off (root mean square). Half of the valence offsets were within 0.38 eV, but 19 missed by over 1 eV, and the worst by 3.9 eV. Sorted afterwards, those with a face that is said to be made neutral by a partly filled plane, or with a warning of a field, did no better than predicting no change, and those with a gap of over 6 eV were about 1.2 eV off. The work and the dipole are unchecked. About a fifth of the library was added after this comparison: most of its magnets, ordered alloys and semimetals, every crystal of over 24 atoms, and those with Pr, Nd or a noble gas.", "properties": {"valence offset": {"bar": "missed, with a mean error in a change of 0.92 eV, against a bar of 0.35 and 1.76 for predicting no change", "least_change_taken_as_resolved": "0.95 eV"}, "conduction offset": {"bar": "missed, with a mean error in a change of 0.70 eV, against a bar of 0.35 and 1.42 for predicting no change", "least_change_taken_as_resolved": "0.95 eV"}}}, "known_limit": "Our DFT code often warns that a k-mesh, which is shifted off Γ, lacks the crystal's symmetry. For 107 bulk crystals with that warning, the HSE06 gaps were within 0.1 eV of VASP's. Its effect on the slabs is untested.", "warnings": ["Under this face, Si₃Ge's ordered cell has planes with unlike shares of Si and Ge, where a random alloy's are alike. So its bare levels and the values belong to this ordering and ending, and needn't be the alloy's.", "Si₃Ge is a small ordered cell, which stands for a crystal whose mixed atoms are usually disordered. Its gap and band edges may differ from a random one's by a few tenths of an eV.", "Nothing tests how far the two crystals would react in time, or whether this interface could be grown. Other faces, endings or oxygen contents can give very different values."], "caution": "Some of these results are doubtful; see the notes after them.", "substrate": {"formula": "Si3Ge", "space_group": "P-4m2", "lattice_lengths_A": [3.868, 3.868, 5.496], "face": "(110)", "cells_in_the_ending": 1, "outer_planes_before_relaxing": "Si, SiGe at 1.4 Å, Si₂ at 2.7 Å (the cut goes through a plane of Si₂, and leaves it partly filled, with Si)", "on_the_relaxed_bare_face": "each element's outermost atom lies at a depth of 0.0 Å for Ge and 0.2 Å for Si", "hse06_gap_eV": 0.82, "r2scan_rvv10_gap_without_spin_orbit_coupling_eV": 0.48, "spin_orbit_coupling_included": true, "bare_ionisation_energy_eV": 4.97, "bare_electron_affinity_eV": 4.15}, "film": {"formula": "BaZnOS", "space_group": "Cmcm", "lattice_lengths_A": [3.932, 12.838, 6.094], "face": "(010)", "cells_in_the_ending": 1, "outer_planes_before_relaxing": "S, BaZn at 1.2 Å, O₂ at 2.5 Å", "on_the_relaxed_bare_face": "each element's outermost atom lies at a depth of 0.0 Å for S, 1.2 Å for Zn, 1.2 Å for Ba and 2.6 Å for O", "note": "The lattice lengths are the unstrained crystal's, and the bare levels the strained film's.", "hse06_gap_eV": 3.38, "r2scan_rvv10_gap_without_spin_orbit_coupling_eV": 2.63, "spin_orbit_coupling_included": true, "bare_ionisation_energy_eV": 6.43, "bare_electron_affinity_eV": 3.06}, "fit": "4 cells of BaZnOS(010) on 3 of Si₃Ge(110), with [100] along [1-1-1], in 90.2 Å² and 216 atoms; the film is strained by −1.4% and −4.6% in the plane and +2.4% along its normal", "values": {"valence_offset_eV": -1.39, "conduction_offset_eV": 1.16, "work_of_separation_J_per_m2": null, "shortest_distance_across_A": 3.02, "interface_dipole_eV": 0.07, "alignment": "straddling (type I), with the lower conduction edge in Si₃Ge and the higher valence edge in Si₃Ge"}, "standard_errors": {"valence_offset_eV": 0.58, "conduction_offset_eV": 0.58, "work_of_separation_J_per_m2": null, "shortest_distance_across_A": 0.36, "interface_dipole_eV": 0.58}, "definitions": {"valence_offset_eV": "The film's valence edge less the substrate's.", "conduction_offset_eV": "The film's conduction edge less the substrate's.", "work_of_separation_J_per_m2": "The energy to part the interface into two relaxed slabs, with the film still strained.", "shortest_distance_across_A": "The shortest distance between an atom of the substrate and one of the film.", "interface_dipole_eV": "How far joining raises the film's levels against the substrate's, from where a common vacuum level puts them.", "standard_errors": "Rough allowances for tied endings or joined cells, a field in a slab, charge in r²SCAN's bands or a semimetal's gap on the k-mesh. They aren't statistical, and leave out the method's own error."}, "search": ["Si₃Ge ends, before relaxing and in one cell of its face, in Si, SiGe at 1.4 Å, Si₂ at 2.7 Å (the cut goes through a plane of Si₂, and leaves it partly filled, with Si)", "BaZnOS ends, before relaxing and in one cell of its face, in S, BaZn at 1.2 Å, O₂ at 2.5 Å", "Si₃Ge's indices are on its ordered cell's axes, and its (110) is the (100) face of its parent diamond structure", "the far face of Si₃Ge, away from the interface, is capped with hydrogen, which the count of atoms includes"], "other_endings": [], "bonding": "shortest distance across 3.02 Å (S–Si, the film's atom first); contacts within 1.17 times their covalent radii and 0.7 Å of both atoms' shortest: Ba–Ge 2.2 per nm² at 3.54–3.63 Å", "structure": {"cell_A": [[5.47, 5.496, 0.0], [-10.941, 5.496, 0.0], [0.0, 0.0, 60.48]], "symbols": "Si Ge Si Si Si Ge Si Si Si Ge Si Si Si Ge Si Si Si Ge Si Si Si Ge Si Si Si Ge Si Si Si Ge Si Si Si Ge Si Si H H H H Si Ge Si Si Si Ge Si Si Si Ge Si Si Si Ge Si Si Si Ge Si Si Si Ge Si Si Si Ge Si Si Si Ge Si Si Si Ge Si Si H H H H Si Ge Si Si Si Ge Si Si Si Ge Si Si Si Ge Si Si Si Ge Si Si Si Ge Si Si Si Ge Si Si Si Ge Si Si Si Ge Si Si H H H H S Ba Zn O O Zn Ba S S Ba Zn O O Zn Ba S S Ba Zn O O Zn Ba S S Ba Zn O O Zn Ba S S Ba Zn O O Zn Ba S S Ba Zn O O Zn Ba S S Ba Zn O O Zn Ba S S Ba Zn O O Zn Ba S S Ba Zn O O Zn Ba S S Ba Zn O O Zn Ba S S Ba Zn O O Zn Ba S S Ba Zn O O Zn Ba S", "substrate_atoms": 120, "positions_from_the_learned_potential_A": [[-1.43, 6.9, 8.16], [-5.54, 5.57, 9.52], [-2.69, 8.21, 9.58], [-4.12, 6.9, 10.9], [-6.82, 4.1, 10.9], [-2.74, 5.49, 12.26], [-5.46, 8.25, 12.28], [-1.37, 6.9, 13.63], [-4.1, 9.59, 13.64], [-5.47, 5.5, 15.01], [-2.74, 8.24, 15.01], [-4.1, 6.9, 16.37], [-6.84, 4.09, 16.37], [-2.74, 5.5, 17.74], [-5.47, 8.24, 17.74], [-1.37, 6.9, 19.11], [-4.1, 9.59, 19.11], [-5.47, 5.5, 20.48], [-2.74, 8.24, 20.48], [-4.1, 6.9, 21.84], [-6.84, 4.09, 21.84], [-2.74, 5.5, 23.21], [-5.47, 8.24, 23.21], [-1.37, 6.9, 24.58], [-4.1, 9.59, 24.58], [-5.47, 5.5, 25.95], [-2.74, 8.24, 25.95], [-4.12, 6.92, 27.3], [-6.83, 4.07, 27.32], [-2.72, 5.5, 28.61], [-5.5, 8.27, 28.68], [-1.39, 6.84, 30.11], [-4.18, 9.67, 30.07], [-4.76, 7.54, 33.02], [-3.26, 7.8, 31.16], [-5.02, 6.03, 31.17], [-2.29, 6.05, 7.3], [-0.57, 7.74, 7.29], [-4.7, 4.77, 8.54], [-3.51, 9.06, 8.68], [-6.9, 6.9, 8.16], [-0.07, 0.07, 9.52], [-8.16, 8.21, 9.58], [1.35, 1.4, 10.9], [-6.82, 9.6, 10.9], [-8.21, 5.49, 12.26], [0.01, 2.76, 12.28], [-6.84, 6.9, 13.63], [1.37, 4.09, 13.64], [0.0, 0.0, 15.01], [2.74, 2.75, 15.01], [1.37, 1.4, 16.37], [-6.84, 9.59, 16.37], [-8.21, 5.5, 17.74], [0.0, 2.75, 17.74], [-6.84, 6.9, 19.11], [1.37, 4.09, 19.11], [0.0, 0.0, 20.48], [2.74, 2.75, 20.48], [1.37, 1.4, 21.84], [-6.84, 9.59, 21.84], [-8.21, 5.5, 23.21], [0.0, 2.75, 23.21], [-6.84, 6.9, 24.58], [1.37, 4.09, 24.58], [0.0, 0.0, 25.95], [2.74, 2.75, 25.95], [-9.55, 6.88, 27.28], [4.05, 4.14, 27.35], [-8.21, 5.47, 28.65], [0.03, 2.72, 28.62], [-6.89, 6.9, 30.04], [1.34, 3.99, 30.1], [-10.61, 5.8, 31.64], [-8.33, 8.06, 31.51], [-6.29, 9.16, 32.01], [-7.76, 6.05, 7.3], [-6.04, 7.74, 7.29], [-4.7, 10.26, 8.54], [1.96, 3.56, 8.68], [-1.43, 1.4, 8.16], [-0.07, 5.57, 9.52], [-2.69, 2.71, 9.58], [1.35, 6.9, 10.9], [-1.34, 4.1, 10.9], [2.73, 5.49, 12.26], [-5.46, 2.76, 12.28], [-1.37, 1.41, 13.63], [-4.1, 4.09, 13.64], [0.0, 5.5, 15.01], [-2.74, 2.75, 15.01], [1.37, 6.9, 16.37], [-1.37, 4.09, 16.37], [2.74, 5.5, 17.74], [-5.47, 2.75, 17.74], [-1.37, 1.4, 19.11], [-4.1, 4.09, 19.11], [0.0, 5.5, 20.48], [-2.74, 2.75, 20.48], [1.37, 6.9, 21.84], [-1.37, 4.09, 21.84], [2.74, 5.5, 23.21], [-5.47, 2.75, 23.21], [-1.37, 1.4, 24.58], [-4.1, 4.09, 24.58], [0.0, 5.5, 25.95], [-2.74, 2.75, 25.95], [1.36, 6.91, 27.38], [-1.35, 4.07, 27.29], [2.72, 5.53, 28.82], [-5.49, 2.76, 28.77], [-1.23, 1.41, 30.12], [-4.07, 4.16, 30.09], [-0.36, 5.1, 31.42], [-2.35, 3.13, 31.31], [-2.22, 4.83, 32.83], [3.18, 6.05, 7.3], [-0.57, 2.25, 7.29], [0.78, 4.77, 8.54], [-3.51, 3.56, 8.68], [0.3, 5.05, 53.19], [2.35, 2.99, 51.95], [1.66, 6.43, 51.97], [2.7, 5.38, 50.62], [0.62, 7.47, 50.62], [0.98, 1.62, 49.29], [0.3, 5.06, 49.25], [2.35, 2.99, 48.06], [1.67, 6.43, 46.62], [3.72, 4.36, 45.45], [0.3, 5.05, 45.37], [1.32, 4.02, 44.06], [-0.73, 6.08, 44.05], [2.35, 2.99, 42.74], [-1.07, 3.68, 42.66], [3.72, 4.37, 41.49], [0.3, 5.05, 40.09], [2.35, 3.0, 38.88], [1.66, 6.43, 38.86], [2.67, 5.41, 37.52], [0.65, 7.44, 37.51], [0.98, 1.62, 36.17], [0.3, 5.05, 36.19], [2.35, 2.99, 34.95], [-6.54, 6.43, 53.19], [-4.49, 4.36, 51.95], [-5.17, 7.8, 51.97], [-4.14, 6.76, 50.62], [-6.22, 8.84, 50.62], [-5.86, 2.99, 49.29], [-6.54, 6.43, 49.25], [-4.49, 4.37, 48.06], [-5.17, 7.8, 46.62], [-3.12, 5.74, 45.45], [-6.54, 6.42, 45.37], [-5.51, 5.39, 44.06], [-7.57, 7.46, 44.05], [-4.49, 4.36, 42.74], [-7.91, 5.05, 42.66], [-3.12, 5.74, 41.49], [-6.54, 6.43, 40.09], [-4.49, 4.37, 38.88], [-5.17, 7.8, 38.86], [-4.16, 6.78, 37.51], [-6.18, 8.81, 37.51], [-5.86, 2.99, 36.17], [-6.54, 6.43, 36.19], [-4.49, 4.37, 34.95], [-2.44, 2.3, 53.19], [-0.39, 0.24, 51.95], [-1.07, 3.68, 51.97], [-0.03, 2.63, 50.62], [-2.11, 4.72, 50.62], [3.71, 4.37, 49.29], [-2.44, 2.31, 49.25], [-0.39, 0.24, 48.06], [-1.07, 3.68, 46.62], [0.98, 1.62, 45.45], [-2.44, 2.3, 45.37], [-1.41, 1.27, 44.06], [-3.46, 3.33, 44.05], [-0.39, 0.24, 42.74], [1.67, 6.43, 42.66], [0.98, 1.62, 41.49], [-2.44, 2.31, 40.08], [-0.39, 0.25, 38.88], [-1.07, 3.68, 38.86], [-0.06, 2.66, 37.52], [-2.08, 4.69, 37.51], [3.72, 4.37, 36.17], [-2.44, 2.3, 36.19], [-0.39, 0.24, 34.95], [-3.81, 9.17, 53.19], [-1.75, 7.11, 51.95], [-7.91, 5.05, 51.97], [-6.87, 4.01, 50.62], [-8.95, 6.1, 50.62], [-3.12, 5.74, 49.29], [-3.8, 9.18, 49.25], [-1.75, 7.11, 48.06], [-7.91, 5.05, 46.62], [-5.86, 2.99, 45.45], [-3.8, 9.17, 45.37], [-2.78, 8.14, 44.06], [-4.83, 10.2, 44.05], [-1.75, 7.11, 42.74], [-5.17, 7.8, 42.66], [-5.86, 2.99, 41.49], [-3.81, 9.17, 40.08], [-1.75, 7.12, 38.88], [-7.91, 5.05, 38.86], [-6.9, 4.03, 37.51], [-8.92, 6.07, 37.51], [-3.12, 5.74, 36.17], [-3.81, 9.17, 36.19], [-1.75, 7.12, 34.95]], "relaxed_positions_A": [[-1.43, 6.9, 8.16], [-5.54, 5.57, 9.52], [-2.69, 8.21, 9.58], [-4.12, 6.9, 10.9], [-6.82, 4.1, 10.9], [-2.74, 5.49, 12.26], [-5.46, 8.25, 12.28], [-1.37, 6.9, 13.63], [-4.1, 9.59, 13.64], [-5.47, 5.5, 15.01], [-2.74, 8.24, 15.01], [-4.1, 6.9, 16.37], [-6.84, 4.09, 16.37], [-2.74, 5.5, 17.74], [-5.47, 8.24, 17.74], [-1.37, 6.9, 19.11], [-4.1, 9.59, 19.11], [-5.47, 5.5, 20.48], [-2.74, 8.24, 20.48], [-4.1, 6.9, 21.84], [-6.84, 4.09, 21.84], [-2.74, 5.5, 23.21], [-5.47, 8.24, 23.21], [-1.37, 6.9, 24.58], [-4.1, 9.59, 24.58], [-5.47, 5.5, 25.95], [-2.74, 8.24, 25.95], [-4.11, 6.91, 27.31], [-6.81, 4.06, 27.32], [-2.72, 5.51, 28.66], [-5.52, 8.29, 28.62], [-1.38, 6.85, 30.16], [-4.17, 9.63, 30.02], [-4.72, 7.54, 33.13], [-3.29, 7.8, 31.18], [-4.97, 6.08, 31.19], [-2.29, 6.05, 7.3], [-0.57, 7.74, 7.29], [-4.7, 4.77, 8.54], [-3.51, 9.06, 8.68], [-6.9, 6.9, 8.16], [-0.07, 0.07, 9.52], [-8.16, 8.21, 9.58], [1.35, 1.4, 10.9], [-6.82, 9.6, 10.9], [-8.21, 5.49, 12.26], [0.01, 2.76, 12.28], [-6.84, 6.9, 13.63], [1.37, 4.09, 13.64], [0.0, 0.0, 15.01], [2.74, 2.75, 15.01], [1.37, 1.4, 16.37], [-6.84, 9.59, 16.37], [-8.21, 5.5, 17.74], [0.0, 2.75, 17.74], [-6.84, 6.9, 19.11], [1.37, 4.09, 19.11], [0.0, 0.0, 20.48], [2.74, 2.75, 20.48], [1.37, 1.4, 21.84], [-6.84, 9.59, 21.84], [-8.21, 5.5, 23.21], [0.0, 2.75, 23.21], [-6.84, 6.9, 24.58], [1.37, 4.09, 24.58], [0.0, 0.0, 25.95], [2.74, 2.75, 25.95], [-9.55, 6.88, 27.29], [4.03, 4.15, 27.32], [-8.19, 5.46, 28.64], [0.02, 2.72, 28.62], [-6.84, 6.88, 30.01], [1.3, 4.03, 30.11], [-10.59, 5.79, 31.53], [-8.21, 8.17, 31.39], [-6.22, 9.22, 32.21], [-7.76, 6.05, 7.3], [-6.04, 7.74, 7.29], [-4.7, 10.26, 8.54], [1.96, 3.56, 8.68], [-1.43, 1.4, 8.16], [-0.07, 5.57, 9.52], [-2.69, 2.71, 9.58], [1.35, 6.9, 10.9], [-1.34, 4.1, 10.9], [2.73, 5.49, 12.26], [-5.46, 2.76, 12.28], [-1.37, 1.41, 13.63], [-4.1, 4.09, 13.64], [0.0, 5.5, 15.01], [-2.74, 2.75, 15.01], [1.37, 6.9, 16.37], [-1.37, 4.09, 16.37], [2.74, 5.5, 17.74], [-5.47, 2.75, 17.74], [-1.37, 1.4, 19.11], [-4.1, 4.09, 19.11], [0.0, 5.5, 20.48], [-2.74, 2.75, 20.48], [1.37, 6.9, 21.84], [-1.37, 4.09, 21.84], [2.74, 5.5, 23.21], [-5.47, 2.75, 23.21], [-1.37, 1.4, 24.58], [-4.1, 4.09, 24.58], [0.0, 5.5, 25.95], [-2.74, 2.75, 25.95], [1.35, 6.92, 27.38], [-1.36, 4.09, 27.3], [2.71, 5.53, 28.8], [-5.49, 2.76, 28.79], [-1.25, 1.41, 30.1], [-4.08, 4.16, 30.12], [-0.41, 5.06, 31.48], [-2.32, 3.13, 31.31], [-2.39, 4.87, 32.8], [3.18, 6.05, 7.3], [-0.57, 2.25, 7.29], [0.78, 4.77, 8.54], [-3.51, 3.56, 8.68], [0.33, 5.04, 53.2], [2.38, 2.98, 51.96], [1.7, 6.41, 51.98], [2.74, 5.37, 50.64], [0.66, 7.45, 50.64], [1.01, 1.6, 49.3], [0.33, 5.04, 49.27], [2.38, 2.98, 48.08], [1.7, 6.41, 46.64], [3.75, 4.35, 45.47], [0.33, 5.04, 45.39], [1.36, 4.0, 44.08], [-0.69, 6.07, 44.07], [2.38, 2.98, 42.75], [-1.04, 3.66, 42.68], [3.75, 4.35, 41.51], [0.34, 5.03, 40.09], [2.39, 2.96, 38.88], [1.71, 6.39, 38.86], [2.71, 5.37, 37.5], [0.71, 7.42, 37.53], [1.03, 1.61, 36.16], [0.34, 5.03, 36.16], [2.37, 2.98, 34.9], [-6.51, 6.41, 53.2], [-4.45, 4.35, 51.96], [-5.14, 7.78, 51.98], [-4.1, 6.74, 50.64], [-6.18, 8.83, 50.64], [-5.82, 2.98, 49.3], [-6.5, 6.42, 49.27], [-4.45, 4.35, 48.08], [-5.14, 7.79, 46.64], [-3.09, 5.72, 45.47], [-6.51, 6.41, 45.39], [-5.48, 5.38, 44.08], [-7.53, 7.44, 44.07], [-4.45, 4.35, 42.75], [-7.87, 5.04, 42.68], [-3.09, 5.72, 41.51], [-6.5, 6.41, 40.08], [-4.44, 4.35, 38.89], [-5.14, 7.78, 38.83], [-4.12, 6.76, 37.5], [-6.15, 8.78, 37.48], [-5.79, 2.96, 36.21], [-6.48, 6.41, 36.1], [-4.42, 4.31, 34.97], [-2.4, 2.29, 53.2], [-0.35, 0.23, 51.96], [-1.04, 3.66, 51.98], [0.0, 2.62, 50.64], [-2.08, 4.71, 50.64], [3.75, 4.35, 49.3], [-2.4, 2.3, 49.27], [-0.35, 0.23, 48.08], [-1.04, 3.66, 46.64], [1.02, 1.6, 45.47], [-2.4, 2.29, 45.39], [-1.38, 1.25, 44.08], [-3.43, 3.32, 44.07], [-0.35, 0.23, 42.75], [1.7, 6.41, 42.68], [1.02, 1.6, 41.51], [-2.39, 2.28, 40.08], [-0.34, 0.22, 38.86], [-1.02, 3.66, 38.84], [-0.01, 2.65, 37.5], [-2.04, 4.67, 37.51], [3.74, 4.33, 36.16], [-2.39, 2.28, 36.18], [-0.37, 0.23, 34.96], [-3.77, 9.16, 53.2], [-1.72, 7.1, 51.96], [-7.88, 5.04, 51.98], [-6.84, 3.99, 50.64], [-8.92, 6.08, 50.64], [-3.09, 5.73, 49.3], [-3.77, 9.17, 49.27], [-1.72, 7.1, 48.08], [-7.87, 5.04, 46.64], [-5.82, 2.98, 45.47], [-3.77, 9.16, 45.39], [-2.74, 8.12, 44.08], [-4.8, 10.19, 44.07], [-1.72, 7.1, 42.75], [-5.14, 7.79, 42.68], [-5.82, 2.98, 41.51], [-3.77, 9.16, 40.06], [-1.71, 7.09, 38.88], [-7.86, 5.05, 38.82], [-6.84, 4.03, 37.51], [-8.87, 6.07, 37.48], [-3.07, 5.73, 36.18], [-3.76, 9.14, 36.14], [-1.67, 7.1, 34.99]], "largest_force_eV_per_A": 0.033}, "notes_on_the_results": {"warnings": ["Alone, the slab of Si₃Ge has states deep in its gap, as a face that isn't fully reconstructed does. Its bare levels, the dipole and the work may therefore be far from a real surface's, and so may the line-up where the crystals hardly bond.", "The joined cell has rearranged, moving an atom of Si in Si₃Ge by 3.2 Å, and another search could end elsewhere.", "Alone, the slab of Si₃Ge has rearranged, moving an atom of Si by 3.1 Å, much as in the joined cell. Its bare levels are that slab's, and the work is measured against it.", "The two joined cells are within 0.1 J/m² of each other, so either may form. The standard errors allow half of the differences between their values.", "The comparison with measurements had each search's own bare slabs and joined cell, so it doesn't test a work that is found this way."], "why_null": "Values of work_of_separation_J_per_m2 that aren't known to be sound are left out."}, "run_times": ["structure search with the learned potential PET-MAD and D3 (216 atoms): 595 s on 16 vCPUs (AMD EPYC).", "r²SCAN+rVV10 potentials and edges of a bulk crystal in our DFT code, 2 runs (4 to 8 atoms): 4 to 7 s each on 16 vCPUs (AMD EPYC, Intel Xeon).", "HSE06 band edges of a bulk crystal in our DFT code, 2 runs (4 to 8 atoms): 7 to 10 s each on 16 vCPUs (AMD EPYC).", "r²SCAN+rVV10 relaxation of a slab in our DFT code, 3 runs (96 to 216 atoms): 84 to 1,133 s each on 16 vCPUs (AMD EPYC, Intel Xeon).", "r²SCAN+rVV10 single point of a slab in our DFT code, 3 runs (96 to 216 atoms): 48 to 252 s each on 16 vCPUs (AMD EPYC).", "r²SCAN+rVV10 single point of the table's slab in our DFT code (120 atoms): 45 s on 16 vCPUs (AMD EPYC).", "r²SCAN+rVV10 single point of a slab in our DFT code, 2 runs (216 atoms): 151 to 319 s each on 32 vCPUs (AMD EPYC, Intel Xeon).", "r²SCAN+rVV10 single point of a slab in our DFT code (120 atoms): 64 s on 16 vCPUs (Intel Xeon).", "r²SCAN+rVV10 single point of a slab in our DFT code (96 atoms): 293 s on 8 vCPUs (Intel Xeon).", "potentials and band edges of a bulk crystal in our DFT code, in r²SCAN+rVV10, 2 runs (4 to 8 atoms): 7 s each on 16 vCPUs (AMD EPYC).", "search of a film's placings with the learned potential PET-MAD and D3 (216 atoms): 84 s on 16 vCPUs (AMD EPYC).", "r²SCAN+rVV10 relaxation of a slab in our DFT code (216 atoms): 806 s on 32 vCPUs (Intel Xeon).", "HSE06 band edges of Si₃Ge, at listed points and over the zone, in our DFT code (4 atoms): 11 s on 16 vCPUs (AMD EPYC).", "HSE06 band edges of BaZnOS, at listed points and over the zone, in our DFT code (8 atoms): 20 s on 16 vCPUs (AMD EPYC)."]}